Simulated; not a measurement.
{"formula": "Ca8In2Ge", "space_group": "C2/m", "property": "orbital make-up of the electronic states", "method": {"name": "r²SCAN, with Löwdin's projections of the states", "program": "our DFT code", "known_error": "In our tests on 61 crystals, our DFT code and VASP agreed within 0.05 eV on a centre and 1 point on a share nine times in ten, but another choice of orbitals often changes a share by 10 to 60% of itself, and typically moves a centre by 0.1 eV, or by 0.3 for an early metal's d and 0.7 for a metal's p."}, "notes": ["Our DFT code projects the states on free atoms' orbitals, made orthogonal by Löwdin's method, and our own script averages over energy, so counts and shares are approximate.", "A shell's centre is the mean energy of the middle 80% of its filled states, over all its element's atoms, and its marks are the means around their 10% and 90% points. Its count includes its share of the bonds, so a formally empty shell has one too.", "Energies are from the Fermi level, and states are counted down to −17 eV. A shell may have gaps between its marks, so its centre is a mean and needn't be a level. Weight in a distant band can pull a mark far out, and the centre too.", "Densities of states are of both spins, and are converged to about 5%, except beside narrow peaks and in dips. Those at the Fermi level are averaged over about 0.1 eV, so beside a steep edge they take in its tail.", "The rest of the states lies in shells that aren't named, such as most elements' outer s, or in no orbital, as between the atoms. Most metals' empty p shells aren't projected on, so their neighbours' counts and shares take in part of that weight.", "The empty d shell of Ca is projected on for the shares, and not for the counts.", "The d shell of Ca is wide enough to take in part of the neighbours' states, so its weight at the Fermi level can be too high.", "These states are calculated without spin–orbit coupling, which would split In 5p."], "caution": "The crystal's structure or ground state is in some doubt; see the notes after the results.", "structure": {"cell": {"a": 18.906, "b": 5.411, "c": 7.38, "beta": 110.15}, "sites": [["Ca", "4i", 0.0957, 0, 0.4287], ["Ca", "4i", 0.1574, 0, 0.9522], ["Ca", "4i", 0.2919, 0, 0.7028], ["Ca", "4i", 0.4786, 0, 0.2125], ["In", "4i", 0.323, 0, 0.3035], ["Ge", "2a", 0, 0, 0]], "relaxed_in": "r²SCAN", "starting_structure": "a guess, made by putting other elements into a known structure and scaling its cell"}, "values": {"filled_shells": {"In 5s": {"electrons_per_atom": 1.6, "centre_eV": -5.47, "lower_mark_eV": -6.0, "upper_mark_eV": -3.3}, "In 5p": {"electrons_per_atom": 3.9, "centre_eV": -1.33, "lower_mark_eV": -2.7, "upper_mark_eV": -0.7}, "Ge 4s": {"electrons_per_atom": 1.7, "centre_eV": -8.25, "lower_mark_eV": -8.4, "upper_mark_eV": -6.3}, "Ge 4p": {"electrons_per_atom": 4.3, "centre_eV": -1.95, "lower_mark_eV": -2.9, "upper_mark_eV": -1.0}}, "states_at_the_fermi_level_per_eV_per_atom": 0.38, "mean_states_per_eV_per_atom_in_ranges_from_the_fermi_level": {"−1.5 to 0 eV": 0.6, "−0.3 to 0 eV": 0.29, "0 to 0.3 eV": 0.44, "0 to 1.5 eV": 0.88}, "shares_at_the_fermi_level_percent": {"Ca 3d": 65, "In 5p": 8, "Ge 4p": 3, "In 5s": 1, "the rest": 23}, "states_at_the_fermi_level_per_eV_per_atom_of_its_element": {"Ca 3d": 0.34, "In 5s": 0.014, "In 5p": 0.16, "Ge 4s": 0.018, "Ge 4p": 0.14}}, "ground_state": {"method": "r²SCAN", "program": "our DFT code", "energy_above_hull_meV_per_atom": 39, "magnetic_order": "ferromagnetic", "kind_of_order_is_decided_in_this_method": false}, "notes_on_the_results": {"notes": ["Within 1.5 eV of the Fermi level the density of states, per eV and atom and averaged over about 0.1 eV, is highest (1.21) at the upper end of that range. Within 1.5 eV of the Fermi level it is lowest (0.25) at −0.25 eV.", "The remaining notes are on the crystal's structure and ground state.", "The magnetic order is undecided, since a rougher run with opposed spins, which are slight within the atomic spheres, ended near or below parallel spins and wasn't followed up. DFT often gives a metal weak moments that the real one lacks, so this one's may not be real."]}, "run_times": {"this_property": ["Our DFT code, r²SCAN single point with density of states, 2 runs (11 atoms, 245 k-points, 1,690-point k-mesh for the density of states, spin-polarised): 8.7 to 11 min each on 16 vCPUs (Intel Xeon).", "Of these, the runs added for the analysis of the shells (methods run: r²SCAN) used 2.3 vCPU-hours.", "Of these, the runs added for the analysis of the Fermi level (methods run: r²SCAN) used 2.9 vCPU-hours.", "A calculation may also rest on runs that weren't added for it."]}}